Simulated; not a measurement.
{"step": "Al(CH3CH(CH2)CH3)Cl* → Al(CH3CH(CH2)CH3)* + Cl*", "abbreviations": {"CH3CH(CH2)CH3": "isobutyl, C4H9"}, "face": "Al₃Sc(111)", "method": "r²SCAN+rVV10 single points in two plane-wave PAW programs, our DFT code and VASP 6.6.1 (at 600 eV, mostly on its GW or hard potentials, with real-space projectors and from a rough start in RPBE), on a saddle and the minima on its two sides, as rev-vdW-DF2 made them from a learned potential's path. They share the slab of 64 atoms, the k-mesh and the smearing. Both values are without spin, so that they can be compared. rev-vdW-DF2 found no moment at the saddle, though r²SCAN may have a lower, magnetic state. The minima needn't be the lowest states of the reactants and products, and a star marks what is adsorbed. This tests the programs, and says nothing of the functional's own error.", "bonded": {"before": "Al to 2 Al and 1 Sc; Cl to 1 Sc", "top": "Al to 3 Al and 1 Sc; Cl to 1 Sc", "after": "Al to 3 Al; Cl to 1 Sc"}, "top_above_the_minimum_before_it_eV": {"our DFT code": 0.172, "VASP": 0.171, "difference": "0.001 eV, 0.6% of their mean size"}, "top_above_the_minimum_after_it_eV": {"our DFT code": 0.027, "VASP": 0.028, "difference": "0.001 eV, of values near zero"}, "run_times": ["r²SCAN+rVV10 single point on a slab in our DFT code, with a search for lower electronic states, 3 runs (79 atoms): 84 to 153 s each on 16 vCPUs (AMD EPYC)."]}